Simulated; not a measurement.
{"property": "ideal shear strength", "host": "Os", "host_structure": "hcp", "load": "shear on (0 0 0 1) along [1 -1 0 0]", "series": ["Ideal strengths of hcp Os", "The ideal strength of hcp crystals in shear on (0 0 0 1) along [1 -1 0 0]"], "definition": "The crystal's (0 0 0 1) planes, whose normal is z, are sheared evenly towards [1 -1 0 0], which is x, with its atoms and the other five stresses relaxed. The ideal strength is the first peak of the true stress against the engineering strain, along a path that keeps the cell's periodicity and the symmetry that the load leaves. It is an upper bound for a crystal with no defects, and real ones usually fail far below it.", "method": "r²SCAN, PBEsol and RPBE each relaxed the crystal and followed its own path, in VASP 6.6.1 (a patched build), in a cell of 2 atoms with 13,122 k-points and Methfessel–Paxton smearing of 0.16 eV. All values are from plane waves to 600 eV and the PAW dataset Os_sv_GW. Stresses were corrected for the basis's Pulay stress. An optimiser of ours relaxed whatever the load's symmetry leaves free, until what was left should change the stress by about 1% or 0.02 GPa, though a point, even the peak, can be some 6% high where the crystal is about to give way. The highest point was then nudged, within that symmetry, and relaxed again more tightly. A fall of under 2% or 0.12 GPa isn't counted as a peak. The peak is the highest calculated point, so its strain can be off by half a step, and its stress can be about 2% low. The runs had no spin, and at the highest stress a start from parallel moments found no lower state. r²SCAN's path was tested near its highest stress, and further back if it was unstable there. The test took the phonons by finite displacements (Phonopy), at the 12 wavevectors of a supercell of 24 atoms with 243 k-points, and long waves in every direction from the elastic constants under that stress. It misses instabilities at other wavevectors, and any that has healed by that strain. Wavevectors are in the conventional cell's reciprocal vectors. There is no spin–orbit coupling, zero-point motion or temperature.", "known_errors": "On the cases calculated so far, the main method missed its check against published measurements, most of them taken from abstracts or at second hand: a crystal's lowest limit in shear differed from the stress at an indenter's first pop-in by 38% (1.9 GPa) at the median of 22 crystals, and was the higher in 12, and the order was right in 83% of the pairs whose measurements differ by over 30%. In a sample of cases, a finer k-mesh with less smearing moved most peaks by under 1%, but several metals' by up to 7%. Where a curve pauses, the mesh can also decide whether that pause counts as the first peak, and so change the value severalfold. Single points in a second code, our DFT code, on the same structures gave most peak stresses within 2%, and all over 1 GPa within 6%. A metal's first slope is less certain than its peak. ", "peak_stress_GPa": {"r2SCAN": 24.9, "PBEsol": 24.9, "RPBE": 22.2}, "agreement": "The methods span 2.7 GPa, or 11% of their mean size.", "strain_at_the_peak_percent": {"r2SCAN": 12.2, "PBEsol": 12.2, "RPBE": 12.6}, "how_the_path_ends": {"r2SCAN, PBEsol and RPBE": "The stress passes through a smooth peak."}, "earlier_instability": "In r²SCAN no tested phonon or long wave is clearly unstable at a strain of 12.2%, where the stress is 100% of its highest.", "peak_stress_over_modulus_under_this_load_r2SCAN": 0.09, "unstrained_crystal": {"space_group": "P6_3/mmc (194)", "conventional_cell_to_which_the_indices_refer": {"r2SCAN": {"a_ang": 2.738, "c_ang": 4.316, "gamma": 120.0}, "PBEsol": {"a_ang": 2.729, "c_ang": 4.308, "gamma": 120.0}, "RPBE": {"a_ang": 2.765, "c_ang": 4.361, "gamma": 120.0}}, "modulus_under_this_load_from_the_elastic_constants_r2SCAN_GPa": 277, "the_same_from_a_parabola_through_the_path's_first_three_points_r2SCAN_GPa": 279, "structure_r2SCAN": {"cell_ang": [[2.371, 1.369, 0.0], [-2.371, 1.369, 0.0], [0.0, 0.0, 4.316]], "atoms_ang": ["Os -0.790 1.369 1.079", "Os 0.790 1.369 3.237"]}}, "path_r2SCAN": {"columns": ["strain_percent", "stress_GPa", "energy_meV_per_atom", "volume_change_percent", "strain_along_z_percent", "the_Os–Os_bond_that_stretches_most_ang"], "rows": ["0.0 | 0.0 | 0.0 | 0.0 | 0.0 | 2.675", "1.4 | 3.86 | 2.4 | 0.0 | 0.0 | 2.694", "3.5 | 9.51 | 14.7 | 0.1 | 0.1 | 2.725", "7.0 | 17.9 | 57.1 | 0.3 | 0.5 | 2.785", "10.5 | 23.8 | 121.8 | 0.7 | 1.0 | 2.866", "12.2 | 24.9 | 159.0 | 0.9 | 1.3 | 2.92", "14.0 | 24.0 | 196.4 | 1.1 | 1.6 | 2.988"]}, "tests_of_stability_r2SCAN": {"columns": ["strain_percent", "lowest_phonon", "stiffness_of_the_softest_long_wave_GPa"], "rows": ["12.2 | 2.27 THz at q = (0.5, -0.5, 0) | 16.5"]}, "path_PBEsol_strain_percent_and_stress_GPa": "0.0 0.0; 1.4 3.88; 3.5 9.55; 7.0 18.0; 10.5 23.9; 12.2 24.9; 13.1 24.9; 14.0 23.9", "path_RPBE_strain_percent_and_stress_GPa": "0.0 0.0; 1.4 3.49; 3.5 8.6; 7.0 16.2; 8.8 19.2; 10.5 21.4; 12.2 22.1; 12.6 22.2; 13.1 22.1; 13.5 21.8; 14.0 21.2; 17.5 10.0", "at_the_highest_stress_r2SCAN": {"space_group": "C2/m (12)", "stresses_xx_yy_zz_yz_xz_xy_GPa_tension_positive": [-0.01, 0.0, 0.0, 0.0, 24.9, 0.0], "bonds_in_the_cell_with_their_lengths_unstrained_and_here_ang": ["1 Os–Os: 2.68 to 2.92", "2 Os–Os: 2.68 to 2.74", "6 Os–Os: 2.74 to 2.73", "2 Os–Os: 2.68 to 2.63", "1 Os–Os: 2.68 to 2.57"], "structure": {"cell_ang": [[2.369, 1.366, 0.0], [-2.369, 1.366, 0.0], [0.529, 0.0, 4.371]], "atoms_ang": ["Os -0.693 1.366 1.083", "Os 1.222 1.366 3.287"]}}, "run_times": ["r²SCAN relaxation of the crystal, in VASP (2 atoms): 495 s on 16 vCPUs (AMD EPYC).", "r²SCAN relaxations along the path, in VASP, 3 runs (2 atoms): 1,394 to 1,481 s each on 16 vCPUs (AMD EPYC, Intel Xeon).", "r²SCAN single point at the peak, and a trial of moments, in VASP (2 atoms): 1,290 s on 16 vCPUs (Intel Xeon).", "r²SCAN phonons and stiffness of the unstrained crystal, in VASP (36 atoms): 4,980 s on 32 vCPUs (Intel Xeon).", "r²SCAN phonons and stiffness of the strained crystal, in VASP (24 atoms): 7,846 s on 32 vCPUs (AMD EPYC).", "PBEsol relaxation of the crystal, in VASP (2 atoms): 101 s on 16 vCPUs (AMD EPYC).", "PBEsol relaxations along the path, in VASP, 2 runs (2 atoms): 665 to 1,334 s each on 16 vCPUs (AMD EPYC, Intel Xeon).", "RPBE relaxation of the crystal, in VASP (2 atoms): 75 s on 16 vCPUs (AMD EPYC).", "RPBE relaxations along the path, in VASP, 2 runs (2 atoms): 684 to 1,400 s each on 16 vCPUs (Intel Xeon)."]}